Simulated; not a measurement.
{"material": "P6₃/mmc BaAgSb(10-10) on P4₂/mnm ZnF₂(100)", "family": "junctions of semiconductors and insulators", "design": {"substrate": "ZnF2", "film": "BaAgSb", "fit": 1}, "method": "One abrupt interface between two stoichiometric slabs in vacuum, at 0 K, with the film strained to the substrate. Indices are on the axes of each space group's standard setting. Each crystal was relaxed beforehand in r²SCAN+rVV10 in VASP. The learned potential PET-MAD ranked its faces and endings, and with D3 chose the arrangement, and but for magnetic metals and some other magnets set the film's thinning and inner displacements and each slab's far face, which DFT holds as they are. r²SCAN+rVV10 in our DFT code (PAW, 480 eV, dipole correction) relaxed up to 6 Å on each side of the interface, and the same atoms of each slab alone, for up to three pairs of endings. The values are those of the pair with the highest work of separation less the cost of its two cuts, which is the potential's less what the bare slabs gain in DFT. Band edges are those of the unstrained bulk crystals in HSE06, plus any spin–orbit shift from r²SCAN in VASP, lined up by the atoms' potentials in each slab's middle, and followed to the interface along any field there.", "check_against_measurements": {"summary": "The valence offsets were compared with published measurements on 103 pairs, whatever face was measured, and the conduction offsets on 40, many of them derived from measured gaps. They were 0.91 and 0.93 eV off (root mean square). Half of the valence offsets were within 0.38 eV, but 19 missed by over 1 eV, and the worst by 3.9 eV. Sorted afterwards, those with a face that is said to be made neutral by a partly filled plane, or with a warning of a field, did no better than predicting no change, and those with a gap of over 6 eV were about 1.2 eV off. The work and the dipole are unchecked. About a fifth of the library was added after this comparison: most of its magnets, ordered alloys and semimetals, every crystal of over 24 atoms, and those with Pr, Nd or a noble gas.", "properties": {"valence offset": {"bar": "missed, with a mean error in a change of 0.92 eV, against a bar of 0.35 and 1.76 for predicting no change", "least_change_taken_as_resolved": "0.95 eV"}, "conduction offset": {"bar": "missed, with a mean error in a change of 0.70 eV, against a bar of 0.35 and 1.42 for predicting no change", "least_change_taken_as_resolved": "0.95 eV"}}}, "warnings": ["Nothing tests how far the two crystals would react in time, or whether this interface could be grown. Other faces, endings or oxygen contents can give very different values."], "caution": "Some of these results are doubtful; see the notes after them.", "substrate": {"formula": "ZnF2", "space_group": "P4_2/mnm", "lattice_lengths_A": [4.683, 4.683, 3.132], "face": "(100)", "cells_in_the_ending": 1, "outer_planes_before_relaxing": "F, Zn at 0.9 Å, F at 1.8 Å, F at 2.3 Å", "on_the_relaxed_bare_face": "each element's outermost atom lies at a depth of 0.0 Å for F and 1.0 Å for Zn", "hse06_gap_eV": 6.15, "r2scan_rvv10_gap_without_spin_orbit_coupling_eV": 4.2, "spin_orbit_coupling_included": true, "bare_ionisation_energy_eV": 10.46, "bare_electron_affinity_eV": 4.31}, "film": {"formula": "BaAgSb", "space_group": "P6_3/mmc", "lattice_lengths_A": [4.844, 4.844, 9.208], "face": "(10-10)", "cells_in_the_ending": 1, "outer_planes_before_relaxing": "Ag, Sb at 1.4 Å, Ba₂ at 2.8 Å", "on_the_relaxed_bare_face": "each element's outermost atom lies at a depth of 0.0 Å for Ag, 1.1 Å for Sb and 2.6 Å for Ba", "note": "The lattice lengths are the unstrained crystal's, and the bare levels the strained film's.", "hse06_gap_eV": 0.35, "r2scan_rvv10_gap_without_spin_orbit_coupling_eV": 0.26, "spin_orbit_coupling_included": true, "bare_ionisation_energy_eV": 3.37, "bare_electron_affinity_eV": 3.02}, "fit": "1 cell of BaAgSb(10-10) on 3 of ZnF₂(100), with [1-210] along [010], in 44.0 Å² and 108 atoms; the film is strained by +2.0% and −3.3% in the plane and +0.8% along its normal", "values": {"valence_offset_eV": 6.07, "conduction_offset_eV": 0.27, "work_of_separation_J_per_m2": 1.36, "shortest_distance_across_A": 2.59, "interface_dipole_eV": -1.02, "alignment": "staggered (type II), with the lower conduction edge in ZnF₂ and the higher valence edge in BaAgSb"}, "standard_errors": {"valence_offset_eV": 0.2, "conduction_offset_eV": 0.2, "interface_dipole_eV": 0.2}, "definitions": {"valence_offset_eV": "The film's valence edge less the substrate's.", "conduction_offset_eV": "The film's conduction edge less the substrate's.", "work_of_separation_J_per_m2": "The energy to part the interface into two relaxed slabs, with the film still strained.", "shortest_distance_across_A": "The shortest distance between an atom of the substrate and one of the film.", "interface_dipole_eV": "How far joining raises the film's levels against the substrate's, from where a common vacuum level puts them.", "standard_errors": "Rough allowances for tied endings, a field in a slab, charge in r²SCAN's bands or a semimetal's gap on the k-mesh. They aren't statistical, and leave out the method's own error."}, "search": ["the learned potential PET-MAD, with D3's dispersion, relaxed 32 placings, and has a work of separation of 1.30 J/m² for this one", "ZnF₂ ends, before relaxing and in one cell of its face, in F, Zn at 0.9 Å, F at 1.8 Å, F at 2.3 Å", "BaAgSb ends, before relaxing and in one cell of its face, in Ag, Sb at 1.4 Å, Ba₂ at 2.8 Å"], "other_endings": [], "bonding": "shortest distance across 2.59 Å (Ag–F, the film's atom first); contacts within 1.17 times their covalent radii and 0.7 Å of both atoms' shortest: Ba–F 9.1 per nm² at 2.62–2.65 Å, Sb–Zn 4.5 per nm² at 2.64–2.65 Å, Ag–Zn 9.1 per nm² at 2.84–3.09 Å", "structure": {"cell_A": [[0.0, 4.683, 0.0], [-9.396, 0.0, 0.0], [0.0, 0.0, 57.6]], "symbols": "F Zn F F Zn F F Zn F F Zn F F Zn F F Zn F F Zn F F Zn F F Zn F F Zn F F Zn F F Zn F F Zn F F Zn F F Zn F F Zn F F Zn F F Zn F F Zn F F Zn F F Zn F F Zn F F Zn F F Zn F Ag Sb Ba Ba Ag Sb Ag Sb Ba Ba Ag Sb Ag Sb Ba Ba Ag Sb Ag Sb Ba Ba Ag Sb Ag Sb Ba Ba Ag Sb Ag Sb Ba Ba Sb Ag", "substrate_atoms": 72, "positions_from_the_learned_potential_A": [[-6.27, 1.72, 6.5], [-4.7, 2.31, 7.48], [-6.27, 3.37, 8.35], [-4.7, 0.97, 8.97], [-6.26, 0.01, 9.85], [-4.7, 3.75, 10.76], [-6.26, 1.41, 11.29], [-4.7, 2.34, 12.2], [-6.26, 3.26, 13.12], [-4.7, 0.92, 13.62], [-6.26, 0.0, 14.54], [-4.7, 3.76, 15.46], [-6.26, 1.42, 15.96], [-4.7, 2.34, 16.88], [-6.26, 3.26, 17.8], [-4.7, 0.92, 18.3], [-6.26, 0.0, 19.22], [-4.72, 3.82, 20.19], [-6.33, 1.42, 20.69], [-4.71, 2.3, 21.42], [-6.28, 3.17, 22.66], [-4.71, 0.84, 22.78], [-6.2, 4.67, 23.95], [-1.66, 3.38, 24.48], [-3.14, 1.72, 6.5], [-1.57, 2.31, 7.48], [-3.13, 3.37, 8.35], [-1.56, 0.97, 8.97], [-3.13, 0.01, 9.85], [-1.56, 3.75, 10.76], [-3.13, 1.41, 11.29], [-1.57, 2.34, 12.2], [-3.13, 3.26, 13.12], [-1.57, 0.92, 13.62], [-3.13, 0.0, 14.54], [-1.57, 3.76, 15.46], [-3.13, 1.42, 15.96], [-1.57, 2.34, 16.88], [-3.13, 3.26, 17.8], [-1.57, 0.92, 18.3], [-3.13, 0.0, 19.22], [-1.56, 3.79, 20.21], [-3.07, 1.43, 20.65], [-1.53, 2.37, 21.6], [-3.23, 3.24, 22.47], [-1.5, 0.93, 23.02], [-3.03, 0.07, 23.82], [-0.76, 0.78, 25.74], [-0.0, 1.72, 6.5], [-7.83, 2.31, 7.48], [-0.0, 3.37, 8.35], [-7.83, 0.97, 8.97], [-9.39, 0.01, 9.85], [-7.83, 3.75, 10.76], [-0.0, 1.41, 11.29], [-7.83, 2.34, 12.2], [0.0, 3.26, 13.12], [-7.83, 0.92, 13.62], [0.0, 0.0, 14.54], [-7.83, 3.76, 15.46], [0.0, 1.42, 15.96], [-7.83, 2.34, 16.88], [0.0, 3.26, 17.8], [-7.83, 0.92, 18.3], [0.0, 0.0, 19.22], [-7.82, 3.78, 20.21], [-9.37, 1.39, 20.73], [-7.84, 2.33, 21.61], [-9.31, 3.27, 22.55], [-7.82, 0.87, 23.35], [-0.02, 4.56, 24.12], [-8.31, 3.45, 25.43], [-8.88, 0.4, 51.1], [-8.87, 2.74, 49.93], [-6.54, 0.39, 48.46], [-1.83, 0.39, 48.47], [-8.89, 2.74, 47.15], [-4.18, 2.74, 47.22], [-4.18, 0.39, 45.69], [-8.88, 0.39, 45.72], [-6.53, 2.74, 44.32], [-1.83, 2.73, 44.32], [-8.88, 0.39, 42.93], [-4.18, 0.39, 42.91], [-4.18, 2.73, 41.48], [-8.88, 2.74, 41.5], [-6.53, 0.39, 40.09], [-1.83, 0.39, 40.09], [-8.88, 2.74, 38.71], [-4.18, 2.73, 38.69], [-4.18, 0.39, 37.25], [-8.88, 0.39, 37.27], [-6.53, 2.74, 35.86], [-1.83, 2.73, 35.87], [-8.88, 0.39, 34.48], [-4.18, 0.39, 34.46], [-4.18, 2.73, 33.03], [-8.88, 2.74, 33.04], [-6.53, 0.39, 31.64], [-1.83, 0.39, 31.64], [-8.9, 2.75, 30.31], [-4.16, 2.72, 30.2], [-4.19, 0.38, 28.83], [-8.84, 0.42, 28.95], [-6.84, 2.72, 27.36], [-1.37, 2.93, 26.9], [-4.55, 0.3, 26.04], [-4.38, 2.62, 24.84]], "relaxed_positions_A": [[-6.27, 1.72, 6.5], [-4.7, 2.31, 7.48], [-6.27, 3.37, 8.35], [-4.7, 0.97, 8.97], [-6.26, 0.01, 9.85], [-4.7, 3.75, 10.76], [-6.26, 1.41, 11.29], [-4.7, 2.34, 12.2], [-6.26, 3.26, 13.12], [-4.7, 0.92, 13.62], [-6.26, 0.0, 14.54], [-4.7, 3.76, 15.46], [-6.26, 1.42, 15.96], [-4.7, 2.34, 16.88], [-6.26, 3.26, 17.8], [-4.7, 0.92, 18.3], [-6.26, 0.0, 19.22], [-4.69, 3.79, 20.14], [-6.3, 1.46, 20.59], [-4.67, 2.31, 21.44], [-6.21, 3.24, 22.49], [-4.66, 0.83, 22.73], [-6.23, 4.65, 23.91], [-1.48, 3.77, 24.9], [-3.14, 1.72, 6.5], [-1.57, 2.31, 7.48], [-3.13, 3.37, 8.35], [-1.56, 0.97, 8.97], [-3.13, 0.01, 9.85], [-1.56, 3.75, 10.76], [-3.13, 1.41, 11.29], [-1.57, 2.34, 12.2], [-3.13, 3.26, 13.12], [-1.57, 0.92, 13.62], [-3.13, 0.0, 14.54], [-1.57, 3.76, 15.46], [-3.13, 1.42, 15.96], [-1.57, 2.34, 16.88], [-3.13, 3.26, 17.8], [-1.57, 0.92, 18.3], [-3.13, 0.0, 19.22], [-1.56, 3.77, 20.16], [-3.05, 1.46, 20.59], [-1.5, 2.37, 21.6], [-3.11, 3.24, 22.49], [-1.54, 0.98, 23.08], [-3.04, -0.02, 23.91], [0.08, 1.45, 25.52], [-0.0, 1.72, 6.5], [-7.83, 2.31, 7.48], [-0.0, 3.37, 8.35], [-7.83, 0.97, 8.97], [-9.39, 0.01, 9.85], [-7.83, 3.75, 10.76], [-0.0, 1.41, 11.29], [-7.83, 2.34, 12.2], [0.0, 3.26, 13.12], [-7.83, 0.92, 13.62], [0.0, 0.0, 14.54], [-7.83, 3.76, 15.46], [0.0, 1.42, 15.96], [-7.83, 2.34, 16.88], [0.0, 3.26, 17.8], [-7.83, 0.92, 18.3], [0.0, 0.0, 19.22], [-7.83, 3.77, 20.16], [-9.37, 1.42, 20.68], [-7.83, 2.37, 21.61], [-9.36, 3.34, 22.52], [-7.75, 0.97, 23.08], [0.06, 4.75, 24.1], [-7.79, 3.76, 24.88], [-9.22, -0.06, 50.95], [-9.22, 2.28, 49.78], [-6.88, -0.07, 48.31], [-2.17, -0.07, 48.32], [-9.23, 2.28, 47.0], [-4.52, 2.28, 47.08], [-4.52, -0.07, 45.55], [-9.22, -0.07, 45.57], [-6.88, 2.28, 44.17], [-2.18, 2.27, 44.17], [-9.23, -0.07, 42.78], [-4.53, -0.07, 42.77], [-4.53, 2.27, 41.33], [-9.22, 2.28, 41.35], [-6.88, -0.07, 39.94], [-2.18, -0.07, 39.94], [-9.23, 2.28, 38.56], [-4.53, 2.27, 38.54], [-4.53, -0.07, 37.1], [-9.22, -0.07, 37.12], [-6.88, 2.28, 35.72], [-2.18, 2.27, 35.72], [-9.23, -0.07, 34.33], [-4.53, -0.07, 34.31], [-4.53, 2.27, 32.88], [-9.22, 2.28, 32.89], [-6.88, -0.07, 31.49], [-2.18, -0.07, 31.49], [-9.23, 2.26, 30.14], [-4.52, 2.29, 30.03], [-4.54, -0.05, 28.76], [-9.25, -0.09, 28.73], [-7.33, 2.29, 27.02], [-1.87, 2.28, 27.06], [-4.63, 0.09, 26.02], [-4.59, 2.44, 24.76]], "largest_force_eV_per_A": 0.028}, "notes_on_the_results": {"warnings": ["In r²SCAN's narrower gaps the two crystals' bands overlap, so charge that passes between them may make the offsets too small.", "The joined cell has rearranged, moving an atom of F in ZnF₂ by 3.2 Å, and another search could end elsewhere.", "The crystals have begun to react or mix, and the values include that. These atoms have lost at least half of their shortest bonds to their own crystal, and are bonded to the other: 1 F of ZnF₂ (from Zn to Ba)."]}, "run_times": ["structure search with the learned potential PET-MAD and D3 (108 atoms): 212 s on 16 vCPUs (Intel Xeon).", "r²SCAN+rVV10 potentials and edges of a bulk crystal in our DFT code, 2 runs (6 atoms): 5 to 6 s each on 16 vCPUs (AMD EPYC).", "HSE06 band edges of a bulk crystal in our DFT code, 2 runs (6 atoms): 7 to 11 s each on 16 vCPUs (AMD EPYC).", "r²SCAN+rVV10 relaxation of a slab in our DFT code, 3 runs (36 to 108 atoms): 56 to 524 s each on 16 vCPUs (Intel Xeon).", "r²SCAN+rVV10 single point of a slab in our DFT code, 3 runs (36 to 108 atoms): 38 to 188 s each on 16 vCPUs (Intel Xeon)."]}